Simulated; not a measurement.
{"formula": "Zr2O3", "space_group": "Pnma", "property": "magnetic ground state among collinear orders", "method": {"name": "r²SCAN", "program": "dft", "known_error": "On insulators without a U in our tests, it told rightly whether a magnet has a net moment or is an antiferromagnet in 124 of 135, missed measured ordered moments by 0.4 μB on average, and gave an order to 9 of 22 that really have none. Its competing phases and elements may have used one too. Put on one zero, their energies agreed within 0.13 meV per atom in nine of ten, but about one magnetic run in fifty ended in another state."}, "caution": "Some of these results are doubtful; see the notes after them.", "values": {"magnetic_order": "none", "kind_of_order_is_decided_in_this_method": true, "net_moment_μB_per_formula_unit": 0.0}, "structure": {"cell": {"a": 8.327, "b": 3.063, "c": 8.753}, "sites": [["Zr", "4c", 0.0284, 0.25, 0.1834], ["Zr", "4c", 0.195, 0.25, 0.521], ["O", "4c", 0.1265, 0.25, 0.9481], ["O", "4c", 0.296, 0.25, 0.192], ["O", "4c", 0.4412, 0.25, 0.8795]], "relaxed_in": "r²SCAN", "starting_structure": "a guess, made by putting other elements into another crystal's structure, and relaxing or resizing it with learned potentials"}, "ground_state": {"method": "r²SCAN", "program": "dft", "energy_above_hull_meV_per_atom": 49}, "notes_on_the_results": {"notes": ["No lower state came from starting with parallel or opposed spins.", "In r²SCAN, a gap as narrow as this crystal's is often half the real one, or less."]}}